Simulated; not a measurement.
{"formula": "Y3Ga5ZrO14", "space_group": "P321", "property": "effective masses", "method": {"name": "r²SCAN without spin–orbit coupling or phonons, as the bare bands' conductivity masses, averaged over each edge's carriers at 300 K", "program": "The DFT code and BoltzTraP2 26.3.1", "known_error": "We have no test on bands as narrow as its holes', whose masses depend strongly on the functional, and whose real carriers often hop as small polarons, while in our tests the electrons' masses of 12 semiconductors were 8% off HSE06's."}, "notes": ["A carrier's mass is the harmonic mean over directions.", "The distance to the next band is the least at one k-point, among the states within 0.1 eV of the edge.", "Coordinates of k are in the reciprocal axes of the conventional cell.", "The remaining notes are on the crystal's structure and ground state.", "The gap in r²SCAN is typically 20 to 30% too narrow, by our tests."], "values": {"electron_mass_mₑ": 0.44, "electron_masses_by_direction_mₑ": {"in the ab plane": 0.5, "along c": 0.35}, "electron_density_of_states_mass_mₑ": 0.44, "effective_density_of_conduction_states_at_300_K_per_cm3": 7.3e+18, "conduction_bottom_at": "Γ", "distance_to_the_next_conduction_band_eV": 1.02, "hole_mass_mₑ": 5.1, "hole_masses_by_direction_mₑ": {"in the ab plane": 33, "along c": 1.9}, "hole_density_of_states_mass_mₑ": 12, "effective_density_of_valence_states_at_300_K_per_cm3": 1e+21, "valence_top_at": "near k = (0.2, 0.2, 0)", "distance_to_the_next_valence_band_eV": 0.0}, "structure": {"cell": {"a": 8.015, "c": 5.097}, "sites": [["Y", "3e", 0.4256, 0, 0], ["Ga", "2d", "1/3", "2/3", 0.4641], ["Ga", "3f", 0.7533, 0, 0.5], ["Zr", "1a", 0, 0, 0], ["O", "2d", "1/3", "2/3", 0.8182], ["O", "6g", 0.072, 0.2333, 0.7507], ["O", "6g", 0.1338, 0.6718, 0.2873]], "relaxed_in": "r²SCAN", "starting_structure": "a guess, made by putting other elements into another crystal's structure, and relaxing or resizing it with learned potentials"}, "ground_state": {"method": "r²SCAN", "program": "dft", "energy_above_hull_meV_per_atom": 80, "magnetic_order": "none"}, "run_times": {"this_property": ["r²SCAN single point with band energies, 5 runs (23 atoms, 36 k-points): from 11 s (bands at 31 k-points) to 59 s (bands at 320 k-points) on 16 vCPUs (AMD EPYC), summing to 2.6 min.", "r²SCAN single point with band energies (23 atoms, 36 k-points, bands at 1 k-point): 14 s on 4 vCPUs (AMD EPYC).", "BoltzTraP2, band interpolation and Boltzmann transport (23 atoms, 8 bands, 257 irreducible k-points): 5 s on 4 vCPUs (AMD EPYC).", "Together these used 44 vCPU-minutes."]}}